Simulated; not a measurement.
{"series": "Adsorption of pyridine on fluorinated crystalline oxides, beyond DFT", "what_changes": "the oxide", "about": "These values are gathered from the members' own records, and the series may have further members that aren't given here. A pair of members is compared in the methods that have both. The methods disagree on it if two put it in opposite orders, each by more than any stated margin, and it's otherwise too close to tell if one is within that margin. Signs are counted likewise. A percentage is null where the mean size is within the margin. Agreement between methods doesn't show that they're right.", "quantities": [{"quantity": "adsorption energy, in eV", "methods_and_checks": ["Plane-wave PAW DFT, with one adsorbate in a periodic slab's cell. A learned potential proposed the poses, r²SCAN+rVV10 relaxed the best, and the other functionals took its lowest structure, which they relaxed again on metals and left as it was elsewhere, so another form may be lower in them. Each value is for the lowest structure found in which the adsorbate stays whole, counted from the clean slab and the free adsorbate, and is negative for binding. A member that reacted in every start, or in effect in its lowest structure, is missing. Reactions weren't searched for and no barrier was calculated, so a member with no remark on a lower product may be only metastable too. Members can also differ in their cell, as each one's coverage shows, and unlike surfaces in their slab's thickness and in how fully they're ended. The methods beyond DFT are single points on r²SCAN+rVV10's structures. The RPA takes the whole slab and PBEsol's orbitals, and rSE adds renormalised single excitations. A CCSD(T)-corrected value is RPA+rSE's on the slab, or failing that r²SCAN+rVV10's, plus CCSD(T)'s difference from it on a capped cluster."], "members": [{"member": "fluorinated α-Al₂O₃(0001), with 15.3 bridging F per nm²", "note": "0.7 per nm²; no bond to the surface; in r²SCAN+rVV10 its class is unchecked against measurements; in RPA+rSE its class is unchecked against measurements", "RPA+rSE": -0.3, "RPA": -0.25, "r²SCAN+rVV10": -0.39, "rev-vdW-DF2": -0.33, "RPBE-D3": -0.36, "HSE06-D3": -0.45, "ωB97M-V": -0.42}, {"member": "α-cristobalite SiO₂(101) with 4.9 F per nm²", "note": "0.6 per nm²; N bonded to the surface's Si at 2.11 Å; in r²SCAN+rVV10 its class is unchecked against measurements; in CCSD(T) its class is unchecked against measurements", "CCSD(T)-corrected": -0.5, "RPA+rSE": -0.6, "RPA": -0.43, "r²SCAN+rVV10": -0.62, "rev-vdW-DF2": -0.55, "RPBE-D3": -0.43, "HSE06-D3": -0.58, "ωB97M-V": -0.62}, {"member": "fluorinated monoclinic HfO₂(-111), with 18.3 F per nm²", "note": "0.8 per nm²; N bonded to the surface's Hf at 2.40 Å, with 1 Hf–F bond of the slab opened; counted from a metastable form of the clean slab; in r²SCAN+rVV10 its class is unchecked against measurements; in RPA+rSE its class is unchecked against measurements", "RPA+rSE": -1.43, "RPA": -1.39, "r²SCAN+rVV10": -1.45, "rev-vdW-DF2": -1.21, "RPBE-D3": -1.06, "HSE06-D3": -1.49, "ωB97M-V": -1.45}], "agreement": {"margin": 0.05, "all methods": {"on_each_member's_sign": {"agree": 3, "disagree": 0}, "on_each_pair's_order": {"agree": 3, "disagree": 0}}, "RPA against RPA+rSE": {"on_each_member's_sign": {"agree": 3, "disagree": 0}, "on_each_pair's_order": {"agree": 3, "disagree": 0}, "mean_difference": 0.0867, "mean_absolute_difference_as_percent_of_the_mean_size": 11.2, "mean_absolute_difference_in_changes_between_members_as_percent_of_their_mean_size": 11.5}, "r²SCAN+rVV10 against RPA+rSE": {"on_each_member's_sign": {"agree": 3, "disagree": 0}, "on_each_pair's_order": {"agree": 3, "disagree": 0}, "mean_difference": -0.0433, "mean_absolute_difference_as_percent_of_the_mean_size": 5.6, "mean_absolute_difference_in_changes_between_members_as_percent_of_their_mean_size": 6.2}, "rev-vdW-DF2 against RPA+rSE": {"on_each_member's_sign": {"agree": 3, "disagree": 0}, "on_each_pair's_order": {"agree": 3, "disagree": 0}, "mean_difference": 0.08, "mean_absolute_difference_as_percent_of_the_mean_size": 12.9, "mean_absolute_difference_in_changes_between_members_as_percent_of_their_mean_size": 22.1}, "RPBE-D3 against RPA+rSE": {"on_each_member's_sign": {"agree": 3, "disagree": 0}, "on_each_pair's_order": {"agree": 3, "disagree": 0}, "mean_difference": 0.16, "mean_absolute_difference_as_percent_of_the_mean_size": 25.8, "mean_absolute_difference_in_changes_between_members_as_percent_of_their_mean_size": 38.1}, "HSE06-D3 against RPA+rSE": {"on_each_member's_sign": {"agree": 3, "disagree": 0}, "on_each_pair's_order": {"agree": 3, "disagree": 0}, "mean_difference": -0.0633, "mean_absolute_difference_as_percent_of_the_mean_size": 9.9, "mean_absolute_difference_in_changes_between_members_as_percent_of_their_mean_size": 15.0}, "ωB97M-V against RPA+rSE": {"on_each_member's_sign": {"agree": 3, "disagree": 0}, "on_each_pair's_order": {"agree": 3, "disagree": 0}, "mean_difference": -0.0533, "mean_absolute_difference_as_percent_of_the_mean_size": 6.9, "mean_absolute_difference_in_changes_between_members_as_percent_of_their_mean_size": 8.8}}}]}